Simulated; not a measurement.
{"property": "how strain changes a point defect's energies", "host": "α-Al2O3", "formula": "Al2O3", "defect": "Ge on a site of Al paired with a vacancy of O", "symbol": "Ge_Al–v_O", "method": "Plane-wave PAW DFT, in a supercell of 190 sites with one k-point away from Γ, Gaussian smearing of 0.01 eV and no symmetry, at 0 K and without vibrations, dispersion or spin–orbit coupling. Each charge starts from its own lowest site, structure and spin, which a search of many sites, rebonded shapes and random moves had found in r²SCAN and HSE06, without strain and with an older build. HSE06 relaxed the atoms to 0.005 eV/Å without strain, and to 0.01 at each strain of the series. DD-r²SCAN and r²SCAN each moved the atoms again, without strain. Each method has its own lattice and elastic constants, and its cutoff's middle is 510 eV in HSE06, 570 eV in DD-r²SCAN and 570 eV in r²SCAN. DD-r²SCAN is a dielectric-dependent global hybrid on r²SCAN, whose 32.2% of exact exchange is the inverse of r²SCAN's optical permittivity. G₀W₀ gives only the slope of the host's gap, on r²SCAN's orbitals and lattice and among 4×4×4 k-points. Each relaxed cell was searched for lower electronic states, with an open shell's net spin held. A strained one starts from the unstrained structure and magnetic order, so another form may come lower under strain. Dipoles come from the stress less the perfect supercell's, averaged over the defect's own symmetry. Charged formation energies have Kumagai and Oba's correction, with r²SCAN's static permittivity and its slope in the strain. Their dipoles take the band edge's own slope, in place of the program's estimated offset.", "known_error": "Against measurements, and as a share of their mean size, HSE06 missed the volumes of 12 dopants in Si, Ge, GaAs and diamond by 20% on average, the pressure shifts of 16 levels in Si, Ge, GaAs and InP by 19%, and the traceless dipoles of 6 defects in Si and diamond by 26%, with every clear sign right. Most of those levels' shifts are largely the band's own. No other host was checked, and so no oxide or nitride.", "definitions": "Strain and stress are positive in tension. The conventional cell's a lies along x and its b in the plane of x and y, and tensors are listed as xx, yy, zz, yz, xz and xy. The elastic dipole is minus the formation energy's slope in the strain, with the atoms' chemical potentials fixed. The relaxation volume is that energy's slope in the pressure, where 1 Å³ is 6.24 meV/GPa. It's the crystal's change of volume at a fixed number of sites. An atom's listed neighbours are only its nearest, and may leave out bonds that are over about a tenth longer. So these volumes and the series leave out the new site that a vacancy's atom may take elsewhere, which its formation volume and enthalpy would include. A charged defect's values depend on where its electrons go, and have the Fermi level tied to the valence band's top unless they name the conduction band. Where a strain splits either edge, dipoles and slopes take its mean, while the series takes the highest valence state and the lowest conduction one. Under biaxial strain the crystal is a film on the named plane with a free face, and under uniaxial stress a bar along the named direction with free sides, both by linear elasticity. Slopes are for the printed orientation under each equivalent plane or direction. The series takes at each sign the one that lowers the energy most, as if the defect could turn. Each charge is oriented and turned by itself, so the difference of two charges' printed slopes needn't be a level's. The values hold only for the printed form and its copies under the host's symmetry. Any form on an unlike site or along an unlike bond wasn't strained, though it can lie close in energy and have slopes of the other sign.", "notes": ["By the search it can also take the charge -3, -2 and +3, at which it wasn't strained.", "All the methods share a supercell and k-point that needn't have the host's symmetry. Where an unpaired electron has nearly equal orbitals to choose from, that can pick one or turn the dipole.", "At a biaxial strain of -2% in HSE06, the charge -1 may have changed its form, as an atom moved 0.46 Å and its energy is 136 meV lower than the stresses account for."], "host_crystal": {"space_group": "R-3c", "a_b_c_Å": {"HSE06": [4.753, 4.753, 12.98], "DD-r²SCAN": [4.719, 4.719, 12.89], "r²SCAN": [4.759, 4.759, 12.996]}, "volume_per_atom_Å3": {"HSE06": 8.46, "DD-r²SCAN": 8.29, "r²SCAN": 8.5}, "bulk_modulus_GPa": {"HSE06": 258, "DD-r²SCAN": 277, "r²SCAN": 255}, "elastic_constants_in_HSE06_GPa": {"C11": 500, "C12": 166, "C13": 121, "C14": 21, "C24": -21, "C33": 503, "C44": 150, "C56": 21, "C66": 167}, "band_gap_eV": {"HSE06": 8.17, "DD-r²SCAN": 10.51, "r²SCAN": 7.15}, "gap_under_pressure_meV_per_GPa": {"HSE06": 51.3, "DD-r²SCAN": 50.2, "r²SCAN": 49.6, "G₀W₀": 56.8}, "dipole_to_add_per_unit_charge_for_the_conduction_band_in_HSE06_eV": [17.6, 17.6, 5.3, 0.0, 0.0, 0.0]}, "states": [{"charge": 1, "net_spin_μB": 0, "structure_in_HSE06": {"point_group_within_0.1_Å": "1", "in_words": "One Ge has 2 O at 1.90 to 1.92 Å and 2 O at 2.07 to 2.13 Å, and lies 0.42 Å from a site of Al, which in the perfect crystal has 6 neighbours at a mean 1.91 Å. A site of O, which in the perfect crystal has 4 neighbours at a mean 1.91 Å, is empty, with 1 Ge at 1.46 Å and 3 Al at 2.00 to 2.11 Å from its middle.", "nearest_atoms_Å": ["Ge -0.67 -0.07 0.28", "O -1.72 -1.54 -0.28", "O -1.87 1.31 -0.28", "Al 1.43 -1.53 -1.21", "O -0.24 -1.32 1.87", "Al 1.44 1.41 -1.68", "Al 1.44 1.42 1.14", "O -0.21 1.24 1.90"]}, "Bader_charges_and_volumes_in_HSE06": "Ge +1.31 e and 13.3 Å³; the perfect host's Al +2.59 e and 3.1 Å³; the perfect host's O -1.72 e and 12.0 Å³", "elastic_dipole_eV": {"HSE06": [-3.8, 2.1, 7.4, 0.8, 0.3, 2.2], "DD-r²SCAN": [-4.4, 1.6, 7.0, 0.7, 0.1, 2.4], "r²SCAN": [-3.6, 2.5, 7.8, 0.8, 0.2, 2.2]}, "relaxation_volume_Å3": {"HSE06": 1.3, "DD-r²SCAN": 0.9, "r²SCAN": 1.5}, "relaxation_volume_with_the_Fermi_level_at_the_conduction_band_Å3": {"HSE06": 9.5, "DD-r²SCAN": 9.0, "r²SCAN": 9.5}, "slopes_of_the_formation_energy": {"meV_per_%_of_biaxial_strain": {"(0 0 1)": {"HSE06": 52, "DD-r²SCAN": 63, "r²SCAN": 48}}, "meV_per_%_of_strain_under_uniaxial_stress": {"[1 0 0]": {"HSE06": 58, "DD-r²SCAN": 62, "r²SCAN": 58}, "[0 1 0]": {"HSE06": 23, "DD-r²SCAN": 29, "r²SCAN": 21}, "[1 1 0]": {"HSE06": -26, "DD-r²SCAN": -25, "r²SCAN": -28}}}}, {"charge": 0, "net_spin_μB": 1, "structure_in_HSE06": {"point_group_within_0.04_Å": "1", "in_words": "One Ge has 2 O at 1.95 to 2.04 Å and 2 O at 2.20 to 2.31 Å, and lies 0.44 Å from a site of Al, which in the perfect crystal has 6 neighbours at a mean 1.91 Å. A site of O, which in the perfect crystal has 4 neighbours at a mean 1.91 Å, is empty, with 1 Ge at 1.47 Å and 3 Al at 1.92 to 2.10 Å from its middle. The largest moments, in μB, are 0.26 on Ge, 0.16 on Al and 0.10 on Al.", "nearest_atoms_Å": ["Ge -0.69 -0.07 0.25", "Al 1.45 -1.45 -1.14", "O -1.73 -1.62 -0.29", "Al 1.45 1.35 -1.61", "O -1.96 1.43 -0.30", "Al 1.45 1.41 1.17", "O -0.21 -1.37 1.96", "O -0.14 1.29 2.03"]}, "Bader_charges_and_volumes_in_HSE06": "Ge +0.99 e and 14.1 Å³", "elastic_dipole_eV": {"HSE06": [6.4, 10.4, 9.1, 1.3, 0.8, 0.5], "DD-r²SCAN": [4.8, 10.5, 11.7, 2.2, 0.6, -0.1], "r²SCAN": [6.1, 10.2, 9.6, 1.4, 0.6, 0.4]}, "relaxation_volume_Å3": {"HSE06": 5.4, "DD-r²SCAN": 5.3, "r²SCAN": 5.4}, "slopes_of_the_formation_energy": {"meV_per_%_of_biaxial_strain": {"(0 0 1)": {"HSE06": -124, "DD-r²SCAN": -97, "r²SCAN": -118}}, "meV_per_%_of_strain_under_uniaxial_stress": {"[1 0 0]": {"HSE06": -15, "DD-r²SCAN": 7, "r²SCAN": -12}, "[0 1 0]": {"HSE06": -53, "DD-r²SCAN": -56, "r²SCAN": -52}, "[1 1 0]": {"HSE06": -62, "DD-r²SCAN": -53, "r²SCAN": -60}}}}, {"charge": -1, "net_spin_μB": 0, "structure_in_HSE06": {"point_group_within_0.1_Å": "1", "in_words": "One Ge has 4 O at 2.09 to 2.29 Å and 1 O at 2.50 Å, and lies 0.41 Å from a site of Al, which in the perfect crystal has 6 neighbours at a mean 1.91 Å. A site of O, which in the perfect crystal has 4 neighbours at a mean 1.91 Å, is empty, with 1 Ge at 1.51 Å and 3 Al at 1.80 to 2.03 Å from its middle.", "nearest_atoms_Å": ["Ge 0.31 -0.65 -0.25", "Al -1.92 0.58 1.06", "Al 0.37 1.92 1.55", "Al 0.43 1.96 -1.12", "O -0.65 -2.42 0.29", "O 2.35 -0.96 0.29", "O -1.12 -0.86 -1.99", "O 1.15 0.54 -2.02", "O 1.21 -2.15 -2.03"]}, "elastic_dipole_eV": {"HSE06": [19.7, 19.4, 6.6, -1.1, 0.4, 0.6], "DD-r²SCAN": [22.2, 20.2, 6.4, -1.1, 0.4, 0.9], "r²SCAN": [19.3, 18.9, 6.6, -0.9, 0.3, 0.7]}, "relaxation_volume_Å3": {"HSE06": 9.3, "DD-r²SCAN": 9.2, "r²SCAN": 9.2}, "relaxation_volume_with_the_Fermi_level_at_the_conduction_band_Å3": {"HSE06": 1.1, "DD-r²SCAN": 1.2, "r²SCAN": 1.3}, "slopes_of_the_formation_energy": {"meV_per_%_of_biaxial_strain": {"(0 0 1)": {"HSE06": -359, "DD-r²SCAN": -394, "r²SCAN": -351}}, "meV_per_%_of_strain_under_uniaxial_stress": {"[1 0 0], [1 1 0]": {"HSE06": -130, "DD-r²SCAN": -147, "r²SCAN": -129}, "[0 1 0]": {"HSE06": -117, "DD-r²SCAN": -122, "r²SCAN": -114}}}}], "levels": [{"transition": "(+1/0)", "above_the_valence_band_eV": {"HSE06": 5.74, "DD-r²SCAN": 7.06, "r²SCAN": 4.87}, "growth_of_its_distance_from_the_valence_band_meV_per_GPa": {"HSE06": 25, "DD-r²SCAN": 27, "r²SCAN": 24}, "growth_of_its_distance_from_the_conduction_band_meV_per_GPa": {"HSE06": 26, "DD-r²SCAN": 23, "r²SCAN": 25}}, {"transition": "(0/-1)", "above_the_valence_band_eV": {"HSE06": 6.02, "DD-r²SCAN": 7.45, "r²SCAN": 5.27}, "growth_of_its_distance_from_the_valence_band_meV_per_GPa": {"HSE06": 24, "DD-r²SCAN": 25, "r²SCAN": 24}, "growth_of_its_distance_from_the_conduction_band_meV_per_GPa": {"HSE06": 27, "DD-r²SCAN": 26, "r²SCAN": 26}}], "agreement_of_the_methods": "Each of the defect's volumes and slopes has 3 methods. Of the 20 that aren't close to zero, they differ on the sign of 1 (the uniaxial slope for the charge 0 on [1 0 0]), and their range is a median 11% of the largest size. They agree on the order of the charges' volumes.", "series_in_HSE06": {"hydrostatic_pressure": {"volume_change_%": [-1.5, 0.0, 1.5], "pressure_GPa": [3.99, 0.0, -3.74], "band_gap_eV": [8.369, 8.17, 7.973], "charge_+1": {"change_in_formation_energy_meV": [27, 0, -36], "the_same_at_the_conduction_band_meV": [226, 0, -233], "mean_distance_from_Ge_to_its_3_nearest_O_Å": [1.951, 1.963, 1.975], "mean_distance_from_an_empty_site_of_O_to_its_neighbours_Å": [1.894, 1.912, 1.93]}, "charge_0": {"change_in_formation_energy_meV": [126, 0, -133], "mean_distance_from_Ge_to_its_2_nearest_O_Å": [1.981, 1.992, 2.003], "mean_distance_from_an_empty_site_of_O_to_its_neighbours_Å": [1.86, 1.875, 1.892]}, "charge_-1": {"change_in_formation_energy_meV": [220, 0, -226], "mean_distance_from_Ge_to_its_4_nearest_O_Å": [2.181, 2.194, 2.209], "mean_distance_from_an_empty_site_of_O_to_its_neighbours_Å": [1.809, 1.824, 1.84]}, "(+1/0)_above_the_valence_band_eV": [5.838, 5.738, 5.641], "(0/-1)_above_the_valence_band_eV": [6.111, 6.018, 5.925]}, "biaxial_strain_on_(0 0 1)": {"strain_%": [-2.0, -1.0, 0.0, 1.0, 2.0], "stress_GPa": [-13.01, -6.29, 0.0, 5.88, 11.37], "volume_change_per_unit_strain": 1.52, "band_gap_eV": [8.594, 8.408, 8.17, 7.843, 7.519], "rise_of_the_valence_top_beyond_its_mean_slope_meV": [222, 88, 0, -2, -6], "charge_+1": {"change_in_formation_energy_meV": [87, 28, 0, 43, 65], "the_same_at_the_conduction_band_meV": [511, 265, 0, -284, -586], "mean_distance_from_Ge_to_its_3_nearest_O_Å": [1.937, 1.949, 1.963, 1.977, 1.992], "mean_distance_from_an_empty_site_of_O_to_its_neighbours_Å": [1.874, 1.892, 1.912, 1.932, 1.954]}, "charge_0": {"change_in_formation_energy_meV": [146, 102, 0, -140, -309], "mean_distance_from_Ge_to_its_2_nearest_O_Å": [1.907, 1.949, 1.992, 2.035, 2.079], "mean_distance_from_an_empty_site_of_O_to_its_neighbours_Å": [1.826, 1.855, 1.875, 1.894, 1.911]}, "charge_-1": {"change_in_formation_energy_meV": [156, 258, 0, -367, -746], "mean_distance_from_Ge_to_its_4_nearest_O_Å": [2.277, 2.179, 2.194, 2.211, 2.229], "mean_distance_from_an_empty_site_of_O_to_its_neighbours_Å": [1.746, 1.811, 1.824, 1.837, 1.851]}, "(+1/0)_above_the_valence_band_eV": [5.797, 5.813, 5.738, 5.556, 5.365], "(0/-1)_above_the_valence_band_eV": [6.028, 6.174, 6.018, 5.791, 5.58]}, "uniaxial_stress_along_[1 0 0]_unless_another_is_named": {"strain_%": [-1.0, 0.0, 1.0], "stress_GPa": [-4.3, 0.0, 4.23], "volume_change_per_unit_strain": 0.53, "band_gap_eV": [8.242, 8.17, 8.053], "rise_of_the_valence_top_beyond_its_mean_slope_meV": [40, 0, 0], "charge_+1": {"direction": ["[1 0 0]", null, "[1 1 0]"], "change_in_formation_energy_meV": [-20, 0, -30], "the_same_at_the_conduction_band_meV": [52, 0, -147], "mean_distance_from_Ge_to_its_3_nearest_O_Å": [1.959, 1.963, 1.965], "mean_distance_from_an_empty_site_of_O_to_its_neighbours_Å": [1.909, 1.912, 1.921]}, "charge_0": {"direction": ["[1 0 0]", null, "[1 1 0]"], "change_in_formation_energy_meV": [8, 0, -69], "mean_distance_from_Ge_to_its_2_nearest_O_Å": [1.988, 1.992, 2.015], "mean_distance_from_an_empty_site_of_O_to_its_neighbours_Å": [1.871, 1.875, 1.885]}, "charge_-1": {"direction": ["[0 1 0]", null, "[1 0 0]"], "change_in_formation_energy_meV": [71, 0, -139], "mean_distance_from_Ge_to_its_4_nearest_O_Å": [2.197, 2.194, 2.208], "mean_distance_from_an_empty_site_of_O_to_its_neighbours_Å": [1.825, 1.824, 1.83]}, "(+1/0)_above_the_valence_band_eV": [5.766, 5.738, 5.7], "(0/-1)_above_the_valence_band_eV": [6.081, 6.018, 5.947]}}, "run_times": ["HSE06 relaxation and search for lower states of the perfect supercell, in the DFT code (190 atoms): 35 s on one H200.", "HSE06 relaxation and search for lower states, in the DFT code, 4 runs (189 atoms): 30 to 44 s each on one H100.", "HSE06 relaxations and searches for lower states under strain of the perfect supercell, in the DFT code (190 atoms): 43 s on one H100.", "HSE06 relaxations and searches for lower states under strain of the perfect supercell, in the DFT code, 4 runs (190 atoms): 38 to 74 s each on one H200.", "HSE06 relaxations and searches for lower states under strain, in the DFT code, 3 runs (189 atoms): 160 to 199 s each on one H100.", "DD-r²SCAN relaxation and search for lower states of the perfect supercell, in the DFT code (190 atoms): 36 s on one H200.", "DD-r²SCAN relaxation and search for lower states, in the DFT code, 3 runs (189 atoms): 34 to 50 s each on one H100.", "r²SCAN relaxation and search for lower states of the perfect supercell, in the DFT code (190 atoms): 118 s on 8 vCPUs (AMD EPYC).", "r²SCAN relaxation and search for lower states, in the DFT code, 3 runs (189 atoms): 167 to 319 s each on 8 vCPUs (Intel Xeon)."]}